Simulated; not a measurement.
{"formula": "Mn4Al13Si4", "space_group": "F-43m", "property": "orbital make-up of the electronic states", "method": {"name": "r²SCAN, with Löwdin's projections of the states", "program": "our DFT code", "known_error": "In our tests on 61 crystals, our DFT code and VASP agreed within 0.05 eV on a centre and 1 point on a share nine times in ten, but another choice of orbitals often changes a share by 10 to 60% of itself, and typically moves a centre by 0.1 eV, or by 0.3 for an early metal's d and 0.7 for a metal's p."}, "notes": ["Our DFT code projects the states on free atoms' orbitals, made orthogonal by Löwdin's method, and our own script averages over energy, so counts and shares are approximate.", "A shell's centre is the mean energy of the middle 80% of its filled states, over all its element's atoms, and its marks are the means around their 10% and 90% points. Its count includes its share of the bonds, so a formally empty shell has one too.", "Energies are from the Fermi level, and states are counted down to −12 eV, or −17 for Al 3p and Si 3p. A shell may have gaps between its marks, so its centre is a mean and needn't be a level. Weight in a distant band can pull a mark far out, and the centre too.", "Densities of states are of both spins, and are converged to about 5%, except beside narrow peaks and in dips. Those at the Fermi level are averaged over about 0.1 eV, so beside a steep edge they take in its tail.", "The rest of the states lies in shells that aren't named, such as most elements' outer s, or in no orbital, as between the atoms. Most metals' empty p shells aren't projected on, so their neighbours' counts and shares take in part of that weight.", "The remaining notes are on the crystal's structure and ground state.", "r²SCAN can give a metal moments that are too large, or that the real one lacks, and can choose the wrong order."], "caution": "The crystal's structure or ground state is in some doubt; see the notes after the results.", "values": {"filled_shells": {"Mn 3d": {"electrons_per_atom": 6.2, "centre_eV": -2.32, "lower_mark_eV": -4.7, "upper_mark_eV": -0.6}, "Al 3p": {"electrons_per_atom": 2.1, "centre_eV": -4.55, "lower_mark_eV": -9.6, "upper_mark_eV": -1.2}, "Si 3p": {"electrons_per_atom": 2.9, "centre_eV": -4.56, "lower_mark_eV": -7.9, "upper_mark_eV": -1.7}}, "states_at_the_fermi_level_per_eV_per_atom": 0.24, "mean_states_per_eV_per_atom_in_ranges_from_the_fermi_level": {"−1.5 to 0 eV": 0.39, "−0.3 to 0 eV": 0.36, "0 to 0.3 eV": 0.3, "0 to 1.5 eV": 0.5}, "shares_at_the_fermi_level_percent": {"Mn 3d": 48, "Al 3p": 28, "Si 3p": 8, "the rest": 16}, "states_at_the_fermi_level_per_eV_per_atom_of_its_element": {"Mn 3d": 0.6, "Al 3p": 0.11, "Si 3p": 0.093}}, "structure": {"cell": {"a": 10.761}, "sites": [["Mn", "16e", 0.343, 0.343, 0.343], ["Al", "4a", 0, 0, 0], ["Al", "24f", 0.3058, 0, 0], ["Al", "24g", 0.5605, 0.25, 0.25], ["Si", "16e", 0.1289, 0.1289, 0.1289]], "relaxed_in": "r²SCAN", "starting_structure": "a guess, made by putting other elements into another crystal's structure, and relaxing or resizing it with learned potentials"}, "ground_state": {"method": "r²SCAN", "program": "our DFT code", "energy_above_hull_meV_per_atom": 48, "magnetic_order": "ferrimagnetic", "kind_of_order_is_decided_in_this_method": false}, "notes_on_the_results": {"notes": ["Within 1.5 eV of the Fermi level the density of states, per eV and atom and averaged over about 0.1 eV, is highest (0.62) at −1.45 eV. Within 1.5 eV of the Fermi level it is lowest (0.24) at the Fermi level.", "The remaining notes are on the crystal's structure and ground state.", "The magnetic order is undecided, since the lowest states are too close to rank with confidence.", "In its magnetic order, a distortion strains the crystal by up to 0.3% and shifts atoms by up to 0.03 Å, which is averaged out in the structure that is given."]}, "run_times": {"this_property": ["Our DFT code, r²SCAN single point with density of states (21 atoms, 6×6×6 k-mesh, 11×11×11 k-mesh for the density of states, spin-polarised): 1.8 min on 16 vCPUs (AMD EPYC)."]}}